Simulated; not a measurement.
{"formula": "Ta2Se3", "space_group": "C2/m", "property": "magnetic ground state among collinear orders", "method": {"name": "r²SCAN", "program": "dft", "known_error": "On metals with no moment on V to Ni or in an f shell in our tests, it told rightly whether a magnet has a net moment or is an antiferromagnet in 4 of 7, gave moments to 7 of 18 that have no magnetic order, and made weak magnets' moments several times too large. Its competing phases and elements may have used any of our builds. Put on one zero, their energies agreed within 0.13 meV per atom in nine of ten, but about one magnetic run in fifty ended in another state."}, "notes": ["The moments are spins alone, and a site's is that within a sphere whose radius is about 0.4 of its atom's shortest bond.", "A label such as Ta1 counts that element's sites, in the structure's order.", "The values with spin–orbit coupling rest on a further run, with no atom moved and the spins started along c. All the others leave it out.", "The polarisation is averaged over about 0.1 eV."], "caution": "Some of these results are doubtful; see the notes after them.", "structure": {"cell": {"a": 14.328, "b": 3.417, "c": 9.997, "beta": 122.72}, "sites": [["Ta", "4i", 0.1674, 0, 0.3802], ["Ta", "4i", 0.2551, 0, 0.1274], ["Se", "4i", 0.0948, 0, 0.8294], ["Se", "4i", 0.3715, 0, 0.4606], ["Se", "4i", 0.3764, 0, 0.8467]], "relaxed_in": "r²SCAN", "starting_structure": "a guess, made by putting other elements into another crystal's structure, and relaxing or resizing it with learned potentials"}, "values": {"magnetic_order": "ferromagnetic", "kind_of_order_is_decided_in_this_method": false, "net_moment_μB_per_formula_unit": 0.13, "magnetisation_T": 0.014, "site_moments_μB": {"Ta1": 0.08}, "spin_polarisation_at_fermi_level_percent": 12, "with_spin_orbit": {"net_spin_moment_μB_per_formula_unit": 0.08}, "without_it_on_the_same_k_points": {"net_spin_moment_μB_per_formula_unit": 0.15}, "list_of_orders": [{"order": "parallel spins", "energy_meV_per_magnetic_atom": 0}, {"order": "no moments", "energy_meV_per_magnetic_atom": 2.7}]}, "ground_state": {"method": "r²SCAN", "program": "dft", "energy_above_hull_meV_per_atom": 12}, "notes_on_the_results": {"notes": ["By their coarse meshes of k-points, the list's energies can be several meV off.", "The magnetic order is undecided, since the lowest states are too close to rank with confidence. The values are for one of them. DFT often gives a metal weak moments that the real one lacks, so this one's may not be real.", "No state is clearly lower than this one, of those found from seven collinear starts. The list's distances and energies, per magnetic atom, are from rougher runs with fewer k-points, on the structure relaxed from parallel spins. With the two compared states relaxed and with the full k-points, the best other state lies 1.3 meV per magnetic atom higher. One rougher run, whose opposed spins are slight within the atomic spheres, ended 0.4 meV per magnetic atom below parallel spins, and isn't counted among the other states. The atoms that count as magnetic here are half of the Ta."]}}